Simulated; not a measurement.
{"film": "amorphous Ga₂O₃", "defect": "two H in an oxygen vacancy", "series": "Pairs of H in oxygen vacancies in amorphous Ga₂O₃, from site to site", "method": "Plane-wave PAW DFT in our DFT code, at the one k-point (¼, ¼, ¼) and at the film's own fixed lattice. r²SCAN found the structures, with the middle of a smooth cutoff at 330 eV in the searches and then at 540 eV. HSE06, DD-PBE0 and HISS are single points at those structures, at 510 eV. DD-PBE0 has 1/ε∞ = 0.307 of exact exchange, by the film's calculated ε∞, and HISS is a double range-separated hybrid. An even number of electrons was relaxed without spin, and then tested for a lower magnetic state in r²SCAN, but in the hybrids only at saddles with a narrow gap. \"HSE06, relaxed\" is no single point, but has each structure converged again in HSE06. At each charge DFT relaxed starting structures about the site, and for a full shell that stayed there a learned potential proposed more. The lowest form at the site was taken, which needn't be the lowest in the cell. Where hops were searched, it then settled, step by step, into any lower minimum that it reaches with its electrons kept, either over less than 0.2 eV or, if that minimum is no hop away, by a way no higher than its lowest hop. Values are for the settled form unless they say otherwise. At charge 0 only forms with both H on metals were searched, and others may lie lower. At +2, which was searched less widely, the pair is H₂, or one H on metal with a hydroxyl near it. A hop moves an O or H by over 1.5 Å to another site, or changes what an H is bonded to. It keeps any trapped electrons at every minimum and saddle on its way, and in r²SCAN has a barrier back of at least 0.15 eV. Its barrier is r²SCAN's highest saddle over the start, with no zero-point energy or correction for images. Where it has several, those within 0.1 eV of that one were tested too, and some lower ones, as where its prefactor is large. Its rate adds the waiting time over any of them that lengthens the wait by a quarter or more in some method. An untested one may still be the slowest. A rate is along that one way, and counts no time in any minimum but the start. A hop's end may fall further. A single hop may be undone, so these aren't the activation energies of diffusion. Climbing-image nudged elastic bands (NEBs) ran towards the likeliest neighbouring minima. A saddle was sought at each hump, and any that converged was relaxed down both sides, until saddles, or NEBs with no hump, joined the two ends, or a few rounds had run. The lowest hops found are given, with each sort of end in turn. Rates are from harmonic transition-state theory with quantum modes and no thermal expansion, times Skodje and Truhlar's tunnelling factor for a parabolic barrier. A prefactor is one saddle's rate divided by exp(−barrier/kT), so it includes the zero-point energy, which the barrier leaves out. Every method's rate has r²SCAN's prefactor, in which any other mode within 15 cm⁻¹ of zero counts as 15. The modes are the whole cell's, at the lower cutoff. Structures and charges are r²SCAN's. In, Ga and Zn count as bonded to O within 2.65, 2.35 and 2.5 Å, and to H within 2.45, 2.2 and 2.25. A bond to O is broken or made if it passes that by 0.15 Å on both sides. Coordinates are in Å from the O, the vacant site, the H or the middle of two H.", "film's_making": "The film is modelled by 8 cubic, periodic and stoichiometric cells of 180 atoms, with no surface and no hydrogen of their own. A learned potential cooled each from a melt, at 10 K/ps from 1,900 to 700 K, at no pressure. r²SCAN relaxed the cells to zero pressure, though a cube keeps a shear stress of about 1 GPa, and aged them: it put a vacancy (neutral, and +2) or a proton at each O, or a hydride beside each metal atom, relaxed, undid that and relaxed again, and kept any form that was over 0.04 eV lower with no O–O or metal–metal bond. A wider search can still find lower ones. A sputtered or ALD film isn't made so, and its structure may differ.", "known_errors": "At 34 sites r²SCAN's search was repeated with twice the effort and another seed. Of their 50 lowest barriers, 37 stayed within 0.05 eV. The rest moved by a median of 24%, and three several-fold, mostly as the defect began in another form. At the full cutoff and with opposite finite differences, 12 hops' r²SCAN prefactors moved by 0.08 of a decade (root mean square; 20%), but the harmonic approximation itself wasn't tested. Converged again in cells eight times as large, in r²SCAN at the lower cutoff, 61 barriers moved by 0.10 eV (root mean square; 12% of their mean), and most where the defect rearranges the film widely. Nine more had saddles whose filled level lay over r²SCAN's conduction edge or within 0.3 eV of it, and at least four of those ionised. Even with their electrons kept at the defect, the nine fell by 25% on average (17% in HSE06 at those structures), and two by over 75%. At the same structures, 31 r²SCAN barriers differed in VASP by 0.05 eV (root mean square; 6%). Against the RPA at the same structures, 36 barriers of defects with H were on average 12% lower in r²SCAN, and 7 to 8% in HSE06 and DD-PBE0, while HISS's scattered by 12%. For 24 of bare vacancies, the root mean square difference was 5% in HSE06 and DD-PBE0, 10% in r²SCAN and 14% in HISS.", "lab_check": "We found no measured barrier or rate that is known to be this defect's, so these values are unchecked. Models of films' anneals and transistors' drift that were built on like calculations have missed their tests against measurements.", "cell": {"atoms": "Ga72 O108", "side_Å": 12.91, "film's_density_g/cm³": 5.26}, "site": "cell 6, site 126 (Ga3), an O that was chosen at random, apart from its cell's others", "charges": [{"charge": "0", "start": {"vacant_O_site_in_the_perfect_film": {"its_metals_(and_how_many_O_each_has)": "Ga at 1.79 Å (4 O), Ga at 1.86 Å (5 O), Ga at 1.98 Å (5 O)", "Bader_charge_e": -1.33, "electron's_potential_energy_over_the_mean_at_O_eV": 0.13}, "hydrogen_is": "two H on metals", "hydrogen": [{"nearest_O_Å": 2.202, "its_metals": "Ga at 1.61 Å (3 O), Ga at 1.74 Å (4 O)", "other_H_Å": 2.179, "Bader_charge_e": -0.49}, {"nearest_O_Å": 2.395, "its_metals": "Ga at 1.62 Å (4 O), Ga at 1.78 Å (3 O)", "other_H_Å": 2.179, "Bader_charge_e": -0.45}]}, "search": "31 relaxations at neighbouring places, 17 NEBs and 23 saddles", "ionising": "It can give electrons to the conduction band, as it becomes one H on metal and a hydroxyl. In r²SCAN the lowest such way found has its top 2.44 eV over the start. That is only an upper bound, and has no rate, since the band lies well over its true edge at this k-point.", "hops": [{"hop": "H moves among the metals", "saddles_on_the_way": 1, "H_moves_Å": [1.33, 2.01], "film's_change": {"furthest_move": "Ga by 1.17 Å", "move_over_0.5_Å": "2 Ga and 3 O", "bonds_broken": "4 Ga–O", "bonds_made": "1 Ga–O"}, "saddle": {"its_unstable_mode_moves_most": "H", "hydrogen": [{"nearest_O_Å": 2.412, "its_metals": "Ga at 1.67 Å (2 O), Ga at 1.94 Å (4 O)", "other_H_Å": 2.413, "Bader_charge_e": -0.49}, {"nearest_O_Å": 2.344, "its_metals": "Ga at 1.58 Å (2 O)", "other_H_Å": 2.413, "Bader_charge_e": -0.44}], "atoms_within_3.5_Å_of_the_moving_H_xyz": "H 0.00 0.00 0.00; Ga -1.45 -0.16 0.60; Ga -0.82 1.49 -1.52; O 1.12 1.40 -1.51; H -2.25 0.46 -0.73; O 2.41 -0.41 0.35; O -1.35 1.15 1.92; Ga 2.20 1.52 0.07; O -1.50 -1.94 1.10; O 1.34 -1.55 -1.95; O -1.17 -0.01 -2.83; Ga 2.33 -2.02 -0.45; Ga 1.91 0.09 -2.58; O -1.41 2.88 -0.26; O 2.07 1.49 1.97; O -1.44 -2.63 -1.71", "imaginary_wavenumber_cm⁻¹": 154}, "end": {"hydrogen_is": "two H on metals", "hydrogen": [{"nearest_O_Å": 2.367, "its_metals": "Ga at 1.65 Å (2 O), Ga at 1.71 Å (4 O)", "other_H_Å": 2.709, "Bader_charge_e": -0.47}, {"nearest_O_Å": 2.237, "its_metals": "Ga at 1.52 Å (2 O)", "other_H_Å": 2.709, "Bader_charge_e": -0.39}]}, "end_over_the_start_eV": {"r²SCAN": 0.35, "HSE06": 0.26, "DD-PBE0": 0.19, "HISS": -0.03, "HSE06, relaxed": 0.27}, "barrier_eV": {"r²SCAN": 0.66, "HSE06": 0.6, "DD-PBE0": 0.58, "HISS": 0.53, "HSE06, relaxed": 0.59}, "barrier's_range_across_methods": {"eV": 0.13, "percent_of_their_mean": 22}, "repeats": [{"method": "Exact exchange with RPA correlation in our DFT code, on r²SCAN's orbitals, with a screening cutoff of 200 eV and at the same k-point and structures. The program warns of so coarse a mesh, but in one InGaZnO₄ cell a 2×2×2 one moved a level and two barriers by under 0.01 eV (about 1% of a barrier).", "barrier_eV": 0.6}], "zero-point_change_eV": -0.05, "rates": {"100 °C": {"prefactor_THz": 180.0, "log10_of_the_rate_per_second": {"r²SCAN": 5.4, "HSE06": 6.1, "DD-PBE0": 6.4, "HISS": 7.2, "HSE06, relaxed": 6.3}, "H's_rate_over_D's": 1.5}, "250 °C": {"prefactor_THz": 140.0, "log10_of_the_rate_per_second": {"r²SCAN": 7.8, "HSE06": 8.4, "DD-PBE0": 8.5, "HISS": 9.1, "HSE06, relaxed": 8.5}, "range_in_decades": 1.3, "H's_rate_over_D's": 1.3}, "400 °C": {"prefactor_THz": 130.0, "log10_of_the_rate_per_second": {"r²SCAN": 9.2, "HSE06": 9.6, "DD-PBE0": 9.7, "HISS": 10.2, "HSE06, relaxed": 9.7}, "range_in_decades": 1.0, "H's_rate_over_D's": 1.2}}}, {"hop": "from two H on metals to H₂", "saddles_on_the_way": 2, "H_moves_Å": [2.59, 3.51], "film's_change": {"furthest_move": "Ga by 1.27 Å", "move_over_0.5_Å": "1 Ga and 2 O", "bonds_broken": "2 Ga–O", "bonds_made": "1 Ga–O"}, "saddle": {"its_unstable_mode_moves_most": "H", "hydrogen": [{"nearest_O_Å": 2.282, "its_metals": "Ga at 1.70 Å (4 O)", "other_H_Å": 1.1, "Bader_charge_e": -0.37}, {"nearest_O_Å": 2.306, "other_H_Å": 1.1, "Bader_charge_e": -0.2}], "atoms_within_3.5_Å_of_the_moving_H_xyz": "H 0.00 0.00 0.00; H -0.91 -0.58 -0.22; Ga 1.12 -0.27 1.29; Ga 0.94 1.42 -0.91; O 0.40 -0.02 -2.27; Ga -0.85 -1.32 -1.74; O 0.47 -1.95 1.70; O 0.60 0.99 2.58; O 0.25 2.80 0.37; O 0.29 -2.70 -1.15; O -2.52 -0.58 1.70; Ga -3.26 -0.24 0.07; O 2.90 1.27 -0.88; O -2.72 -1.12 -1.50; O 2.99 -0.56 1.29; Ga -0.29 2.59 2.13; Ga -0.23 -3.39 0.61", "imaginary_wavenumber_cm⁻¹": 747}, "end": {"hydrogen_is": "H₂", "hydrogen": [{"nearest_O_Å": 2.052, "other_H_Å": 0.742, "Bader_charge_e": -0.03}, {"nearest_O_Å": 2.135, "other_H_Å": 0.742, "Bader_charge_e": 0.01}], "trapped_electrons": {"of_the_highest_filled_level": "Ga with 3 O has 25% (and gains 0.67 e), Ga with 4 O has 18% (and gains 0.50 e)", "closest_of_those_metals": "Ga–Ga at 2.49 Å, against 3.24 in the perfect film"}}, "end_over_the_start_eV": {"r²SCAN": 0.27, "HSE06": 0.2, "DD-PBE0": 0.2, "HISS": 0.11, "HSE06, relaxed": 0.19}, "barrier_eV": {"r²SCAN": 1.38, "HSE06": 1.39, "DD-PBE0": 1.42, "HISS": 1.41, "HSE06, relaxed": 1.38}, "barrier's_range_across_methods": {"eV": 0.04, "percent_of_their_mean": 3}, "zero-point_change_eV": -0.08, "rates": {"100 °C": {"prefactor_THz": 230.0, "log10_of_the_rate_per_second": {"r²SCAN": -4.3, "HSE06": -4.5, "DD-PBE0": -4.8, "HISS": -4.7, "HSE06, relaxed": -4.3}, "range_in_decades": 0.6, "H's_rate_over_D's": 2.7}, "250 °C": {"prefactor_THz": 120.0, "log10_of_the_rate_per_second": {"r²SCAN": 0.8, "HSE06": 0.7, "DD-PBE0": 0.4, "HISS": 0.5, "HSE06, relaxed": 0.8}, "range_in_decades": 0.4, "H's_rate_over_D's": 2.0}, "400 °C": {"prefactor_THz": 91.0, "log10_of_the_rate_per_second": {"r²SCAN": 3.6, "HSE06": 3.5, "DD-PBE0": 3.3, "HISS": 3.4, "HSE06, relaxed": 3.6}, "range_in_decades": 0.3, "H's_rate_over_D's": 1.7}}}, {"hop": "from two H on metals to one H on metal and a hydroxyl", "saddles_on_the_way": 1, "H_moves_Å": [0.74, 2.43], "film's_change": {"furthest_move": "O by 0.45 Å", "bonds_broken": "1 Ga–O", "bonds_made": "1 Ga–O"}, "saddle": {"its_unstable_mode_moves_most": "H", "hydrogen": [{"nearest_O_Å": 2.109, "its_metals": "Ga at 1.55 Å (2 O), Ga at 1.65 Å (4 O)", "other_H_Å": 2.965, "Bader_charge_e": -0.48}, {"nearest_O_Å": 1.436, "next_O_Å": 2.31, "between_those_O_Å": 2.71, "nearest_O's_metals": "Ga at 1.84 Å (4 O), Ga at 1.90 Å (5 O)", "its_metals": "Ga at 1.64 Å (2 O), Ga at 2.14 Å (4 O)", "other_H_Å": 2.965, "Bader_charge_e": -0.05}], "imaginary_wavenumber_cm⁻¹": 1170}, "end": {"hydrogen_is": "one H on metal and a hydroxyl", "hydrogen": [{"nearest_O_Å": 2.167, "its_metals": "Ga at 1.63 Å (4 O), Ga at 1.65 Å (2 O)", "other_H_Å": 4.478, "Bader_charge_e": -0.51}, {"nearest_O_Å": 0.987, "next_O_Å": 1.95, "between_those_O_Å": 2.93, "nearest_O's_metals": "Ga at 1.90 Å (4 O), Ga at 2.09 Å (5 O)", "other_H_Å": 4.478, "Bader_charge_e": 0.62}], "trapped_electrons": {"of_the_highest_filled_level": "Ga with 2 O has 20% (and gains 0.76 e), Ga with 4 O has 17% (and gains 0.54 e)", "closest_of_those_metals": "Ga–Ga at 2.47 Å, against 3.24 in the perfect film"}}, "end_over_the_start_eV": {"r²SCAN": 0.46, "HSE06": 0.43, "DD-PBE0": 0.5, "HISS": 0.57, "HSE06, relaxed": 0.32}, "barrier's_range_across_methods": {"eV": 0.31, "percent_of_their_mean": 17}, "zero-point_change_eV": -0.1, "rates": {"100 °C": {"prefactor_THz": 1300.0, "log10_of_the_rate_per_second": {"r²SCAN": -8.2, "HSE06": -9.1, "DD-PBE0": -10.4, "HISS": -12.5, "HSE06, relaxed": -9.2}, "range_in_decades": 4.2, "H's_rate_over_D's": 2.9}, "250 °C": {"prefactor_THz": 510.0, "log10_of_the_rate_per_second": {"r²SCAN": -1.9, "HSE06": -2.6, "DD-PBE0": -3.5, "HISS": -5.0, "HSE06, relaxed": -2.7}, "range_in_decades": 3.0, "H's_rate_over_D's": 1.9}, "400 °C": {"prefactor_THz": 360.0, "log10_of_the_rate_per_second": {"r²SCAN": 1.6, "HSE06": 1.1, "DD-PBE0": 0.4, "HISS": -0.7, "HSE06, relaxed": 1.1}, "range_in_decades": 2.4, "H's_rate_over_D's": 1.7}}}]}], "note_on_the_runs": "A run of rough relaxations has up to four, with the time of all and the steps of the longest.", "run_times": ["rough r²SCAN relaxations of a search, in our DFT code, 8 runs (181 atoms): 411 to 844 s each on 8 vCPUs (AMD EPYC).", "rough r²SCAN bands, with their saddles and descents, in our DFT code, 17 runs (181 atoms): 539 to 3,385 s each on 8 vCPUs (AMD EPYC, Intel Xeon).", "r²SCAN saddle search and single point, in our DFT code, 4 runs (181 atoms): 359 to 923 s each on 8 vCPUs (AMD EPYC).", "single points in HSE06, DD-PBE0, HISS, with the search for lower states, in our DFT code, 6 runs (181 atoms): 35 to 41 s each on one H200.", "HSE06 saddle search and single point, in our DFT code, 3 runs (181 atoms): 24 to 63 s each on one H200.", "r²SCAN relaxation and single point, in our DFT code, 3 runs (181 atoms): 225 to 296 s each on 8 vCPUs (AMD EPYC, Intel Xeon).", "HSE06 relaxation and single point, in our DFT code, 3 runs (181 atoms): 19 to 22 s each on one H200.", "the whole cell's rough r²SCAN force constants, by finite differences, in our DFT code, 4 runs (181 atoms): 165 to 184 s each on one H200.", "single point with r²SCAN, then the RPA, in our DFT code, 2 runs (181 atoms): 80 to 85 s each on one H200."]}